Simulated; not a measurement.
{"material": "Im-3m Fe(110) on F-43m TiNiSn(110)", "family": "metals on semiconductors and insulators", "design": {"substrate": "TiNiSn", "film": "Fe", "fit": 1}, "method": "One abrupt interface between two stoichiometric slabs in vacuum, at 0 K, with the film strained to the substrate. Indices are on the axes of each space group's standard setting. Each crystal was relaxed beforehand in r²SCAN+rVV10 in VASP. The learned potential PET-MAD ranked its faces and endings, and with D3 chose the arrangement, and but for magnetic metals and some other magnets set the film's thinning and inner displacements and each slab's far face, which DFT holds as they are. r²SCAN+rVV10 in our DFT code (PAW, 480 eV, dipole correction) relaxed up to 6 Å on each side of the interface, and the same atoms of each slab alone, for up to three pairs of endings. The values are those of the pair with the highest work of separation less the cost of its two cuts, which is the potential's less what the bare slabs gain in DFT. Band edges are those of the unstrained bulk crystals in HSE06, plus any spin–orbit shift from r²SCAN in VASP, lined up by the atoms' potentials in each slab's middle, and followed to the interface along any field there.", "check_against_measurements": {"summary": "The barriers were compared with published measurements on 249 pairs, whatever face was measured and with a pair's two barriers related by its measured gap, and were 0.45 eV off for electrons and 0.53 for holes (root mean square), with the largest misses on wide gaps. Their differences between two substrates under one metal beat predicting none, though for electrons only narrowly without the gaps of over 5 eV, but those between two metals on one substrate didn't: they were 0.44 eV off against 0.38, though 70% of those measured at 0.2 eV or more had the right sign. The works were compared with those of 62 pairs, mostly from liquid drops on ceramics or glass and then raised by 28% (the median by which the solid metals' calculated surface energies exceed their liquids' measured surface tensions), and were 0.76 J/m² too high on average, most of all on nitrides, SiC and diamond, and their differences were worse than predicting none (1.04 against 0.54 J/m²). The dipole is unchecked. Where two metals' barriers were calculated to differ by 0.65 eV or more, the measured difference was typically a third of that, so a ranking of metals is the calculation's, and may not hold in real contacts. The 25 electron barriers that were calculated at 0.6 eV or less, with 1.5 eV or more for holes, were 0.5 eV too low on average. About a fifth of the library was added after this comparison: most of its magnets, ordered alloys and semimetals, every crystal of over 24 atoms, and those with Pr, Nd or a noble gas. Eleven electron barriers with those metals, seven of them Cr's, were then 0.77 eV off, or 0.43 without Cr on BN, which was 2.2 eV too low. Three more were stopped unfinished.", "properties": {"electron barrier": {"bar": "missed, with an error in a change of substrate of 0.63 eV, against a bar of 0.40 and 1.31 for predicting no change", "least_change_taken_as_resolved": "0.65 eV"}, "hole barrier": {"bar": "missed, with an error in a change of substrate of 0.80 eV, against a bar of 0.40 and 1.71 for predicting no change", "least_change_taken_as_resolved": "0.8 eV"}}, "failed": {"a barrier's change between two metals on one substrate": "an error of 0.44 eV, against a bar of 0.40 and 0.38 for predicting no change", "work of separation": "an error in a change of 1.04 J/m², against a bar of 0.45 and 0.54 for predicting no change"}}, "known_limit": "Against measurements of liquid metals on crystals with a gap, this method's works of separation did worse than predicting no change. They are those of ideal, clean faces, and can be many times the measured ones, above all on diamond, SiC and nitrides. Our DFT code often warns that a k-mesh, which is shifted off Γ, lacks the crystal's symmetry. For 107 bulk crystals with that warning, the HSE06 gaps were within 0.1 eV of VASP's. Its effect on the slabs is untested.", "warnings": ["Nothing tests how far the two crystals would react in time, or whether this interface could be grown. Other faces, endings or oxygen contents can give very different values."], "caution": "Some of these results are doubtful; see the notes after them.", "substrate": {"formula": "TiNiSn", "space_group": "F-43m", "lattice_lengths_A": [5.893, 5.893, 5.893], "face": "(110)", "cells_in_the_ending": 1, "outer_planes_before_relaxing": "TiNiSn, TiNiSn at 2.1 Å", "on_the_relaxed_bare_face": "each element's outermost atom lies at a depth of 0.0 Å for Sn, 0.3 Å for Ti and 0.3 Å for Ni", "hse06_gap_eV": 0.6, "r2scan_rvv10_gap_without_spin_orbit_coupling_eV": 0.54, "spin_orbit_coupling_included": true, "bare_ionisation_energy_eV": 4.86, "bare_electron_affinity_eV": 4.27}, "film": {"formula": "Fe", "space_group": "Im-3m", "lattice_lengths_A": [2.855, 2.855, 2.855], "face": "(110)", "cells_in_the_ending": 1, "outer_planes_before_relaxing": "Fe, Fe at 2.0 Å", "note": "The lattice lengths are the unstrained crystal's, and the bare levels the strained film's.", "bare_work_function_eV": 4.73}, "fit": "4 cells of Fe(110) on 1 of TiNiSn(110), with [1-10] along [1-10], in 24.6 Å² and 57 atoms; the film is strained by +3.2% and +3.2% in the plane and −3.5% along its normal", "values": {"electron_barrier_eV": 0.18, "hole_barrier_eV": 0.42, "work_of_separation_J_per_m2": 4.23, "shortest_distance_across_A": 2.45, "interface_dipole_eV": 0.28}, "standard_errors": {}, "definitions": {"electron_barrier_eV": "The substrate's conduction edge less the Fermi level.", "hole_barrier_eV": "The Fermi level less the substrate's valence edge.", "work_of_separation_J_per_m2": "The energy to part the interface into two relaxed slabs, with the film still strained.", "shortest_distance_across_A": "The shortest distance between an atom of the substrate and one of the film.", "interface_dipole_eV": "How far joining raises the film's levels against the substrate's, from where a common vacuum level puts them."}, "search": ["the learned potential PET-MAD, with D3's dispersion, relaxed 32 placings, and has a work of separation of 5.06 J/m² for this one", "TiNiSn ends, before relaxing and in one cell of its face, in TiNiSn, TiNiSn at 2.1 Å", "the potential has no spin, and was given Cr in place of Fe", "in the search, ferromagnetic Fe kept its bulk's structure throughout"], "other_endings": [], "bonding": "shortest distance across 2.45 Å (Fe–Ni, the film's atom first); contacts within 1.17 times their covalent radii and 0.7 Å of both atoms' shortest: Fe–Ni 16.3 per nm² at 2.45–2.91 Å, Fe–Ti 16.3 per nm² at 2.55–2.93 Å, Fe–Sn 16.3 per nm² at 2.64–2.91 Å", "structure": {"cell_A": [[4.167, 0.0, 0.0], [0.0, 5.893, 0.0], [0.0, 0.0, 46.08]], "symbols": "Ti Ni Sn Ti Ni Sn Ti Ni Sn Ti Ni Sn Ti Ni Sn Ti Ni Sn Ti Ni Sn Ti Ni Sn Ti Ni Sn Ti Ni Sn Ti Ni Sn Fe Fe Fe Fe Fe Fe Fe Fe Fe Fe Fe Fe Fe Fe Fe Fe Fe Fe Fe Fe Fe Fe Fe Fe", "substrate_atoms": 33, "positions_from_the_learned_potential_A": [[0.0, 5.79, 6.92], [2.08, 4.35, 6.9], [0.0, 2.87, 6.63], [2.09, 2.94, 8.82], [0.0, 1.46, 8.85], [2.08, 0.01, 8.89], [0.0, 0.0, 10.95], [2.08, 4.42, 10.95], [4.17, 2.95, 10.93], [2.08, 2.95, 13.01], [0.0, 1.47, 13.01], [2.08, 0.0, 13.01], [0.0, 0.0, 15.1], [2.08, 4.42, 15.1], [0.0, 2.95, 15.1], [2.08, 2.95, 17.18], [0.0, 1.47, 17.18], [2.08, 0.0, 17.18], [0.0, 0.0, 19.26], [2.08, 4.42, 19.26], [0.0, 2.95, 19.26], [2.08, 2.95, 21.35], [0.0, 1.47, 21.35], [2.08, 0.0, 21.35], [0.0, 0.01, 23.44], [2.08, 4.43, 23.43], [4.17, 2.96, 23.4], [2.08, 2.94, 25.45], [4.17, 1.47, 25.45], [2.08, 5.87, 25.55], [4.17, 0.01, 27.63], [2.08, 4.42, 27.71], [4.17, 2.89, 27.52], [2.08, 1.44, 39.45], [2.08, 5.86, 37.5], [2.08, 1.44, 35.56], [2.08, 5.86, 33.61], [2.08, 1.44, 31.66], [2.08, 5.86, 29.71], [4.16, 2.92, 39.45], [4.16, 1.44, 37.5], [4.16, 2.92, 35.56], [4.16, 1.44, 33.61], [4.16, 2.92, 31.66], [4.16, 1.44, 29.71], [2.08, 4.39, 39.45], [2.08, 2.92, 37.5], [2.08, 4.39, 35.56], [2.08, 2.92, 33.61], [2.08, 4.39, 31.66], [2.08, 2.92, 29.71], [4.16, 5.86, 39.45], [4.16, 4.39, 37.5], [4.16, 5.86, 35.56], [4.16, 4.39, 33.61], [4.16, 5.86, 31.66], [4.16, 4.39, 29.71]], "relaxed_positions_A": [[0.0, 5.79, 6.92], [2.08, 4.35, 6.9], [0.0, 2.87, 6.63], [2.09, 2.94, 8.82], [0.0, 1.46, 8.85], [2.08, 0.01, 8.89], [0.0, 0.0, 10.95], [2.08, 4.42, 10.95], [4.17, 2.95, 10.93], [2.08, 2.95, 13.01], [0.0, 1.47, 13.01], [2.08, 0.0, 13.01], [0.0, 0.0, 15.1], [2.08, 4.42, 15.1], [0.0, 2.95, 15.1], [2.08, 2.95, 17.18], [0.0, 1.47, 17.18], [2.08, 0.0, 17.18], [0.0, 0.0, 19.26], [2.08, 4.42, 19.26], [0.0, 2.95, 19.26], [2.08, 2.95, 21.35], [0.0, 1.47, 21.35], [2.08, 0.0, 21.35], [-0.0, 0.0, 23.44], [2.08, 4.42, 23.43], [4.17, 2.96, 23.42], [2.08, 2.93, 25.5], [4.17, 1.47, 25.47], [2.08, 5.88, 25.53], [4.17, 0.01, 27.61], [2.08, 4.45, 27.7], [4.17, 2.9, 27.55], [2.08, 1.44, 39.44], [2.08, 5.86, 37.49], [2.08, 1.44, 35.54], [2.08, 5.86, 33.6], [2.08, 1.45, 31.64], [2.08, 5.92, 29.66], [4.16, 2.91, 39.44], [4.16, 1.44, 37.49], [4.16, 2.91, 35.54], [4.16, 1.44, 33.6], [4.16, 2.92, 31.63], [4.17, 1.4, 29.75], [2.08, 4.39, 39.44], [2.08, 2.91, 37.49], [2.08, 4.39, 35.54], [2.08, 2.91, 33.59], [2.08, 4.38, 31.62], [2.08, 2.86, 29.59], [4.16, 5.86, 39.44], [4.16, 4.39, 37.49], [4.16, 5.86, 35.54], [4.16, 4.39, 33.6], [4.16, 5.86, 31.65], [4.17, 4.4, 29.72]], "largest_force_eV_per_A": 0.037}, "notes_on_the_results": {"warnings": ["Alone, the slab of TiNiSn has states deep in its gap, as a face that isn't fully reconstructed does. Its bare levels, the dipole and the work may therefore be far from a real surface's, and so may the line-up where the crystals hardly bond."]}, "run_times": ["structure search with the learned potential PET-MAD and D3 (57 atoms): 85 s on 16 vCPUs (AMD EPYC).", "r²SCAN+rVV10 potentials and edges of a bulk crystal in our DFT code (3 atoms): 7 s on 16 vCPUs (AMD EPYC).", "HSE06 band edges of a bulk crystal in our DFT code (3 atoms): 9 s on 16 vCPUs (Intel Xeon).", "r²SCAN+rVV10 relaxation of a slab in our DFT code, 3 runs (24 to 57 atoms): 48 to 945 s each on 16 vCPUs (AMD EPYC, Intel Xeon).", "r²SCAN+rVV10 single point of a slab in our DFT code, 3 runs (24 to 57 atoms): 26 to 1,368 s each on 16 vCPUs (AMD EPYC, Intel Xeon)."]}